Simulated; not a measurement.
{"formula": "YZr4S8", "space_group": "R-3m", "property": "plasma frequency and Fermi velocity", "method": {"name": "r²SCAN", "program": "The DFT code and BoltzTraP2 26.3.1", "known_error": "In our tests on 28 metals, its plasma frequencies missed the measured ones by 13% in the median and were mostly too high, most of all in the magnets Fe and FeSn, at 1.7 and 2.6 times the measured."}, "notes": ["BoltzTraP2 interpolated the bands from 580 irreducible k-points. The sums over the Fermi surface are at 300 K, without spin–orbit coupling. The plasma frequency is Drude's, unscreened. All electrons are taken to have one mean free path λ, which isn't calculated. Correlations that make electrons heavier are left out."], "values": {"plasma_frequency_eV": 3.38, "rms_fermi_velocity_1e5_m_per_s": 5.71, "resistivity_times_mean_free_path_1e-16_ohm_m2": 25.3, "lowest_plasma_frequency_eV": 1.91, "highest_plasma_frequency_eV": 3.91, "resistivity_times_mean_free_path_along_best_axis_1e-16_ohm_m2": 18.8, "resistivity_times_mean_free_path_along_worst_axis_1e-16_ohm_m2": 81.5}, "structure": {"cell": {"a": 7.285, "c": 19.234}, "sites": [["Y", "3a", 0, 0, 0], ["Zr", "3b", 0, 0, 0.5], ["Zr", "9d", 0.5, 0, 0.5], ["S", "6c", 0, 0, 0.2426], ["S", "18h", 0.1647, 0.8353, 0.5798]], "relaxed_in": "r²SCAN", "starting_structure": "a guess, made by putting other elements into a known structure and scaling its cell"}, "ground_state": {"method": "r²SCAN", "program": "dft", "energy_above_hull_meV_per_atom": 7, "magnetic_order": "none"}, "notes_on_the_results": {"notes": ["The plasma frequency is 3.91 eV in the ab plane and 1.91 along c, with a root mean square of 3.38. On their own k-mesh, these sums have 0.30 states per eV and atom at the Fermi level.", "The resistivity times λ is 18.8 × 10⁻¹⁶ Ω m² in the ab plane and 81.5 along c, with a harmonic mean of 25.3."]}, "run_times": {"this_property": ["r²SCAN single point with band energies, 7 runs (13 atoms, 196 k-points): from 11 s (bands at 40 k-points) to 49 s (bands at 580 k-points) on 16 vCPUs (Intel Xeon), summing to 3.0 min.", "BoltzTraP2, band interpolation and Boltzmann transport, 4 runs (13 atoms, 5 bands): from 3 s (40 irreducible k-points) to 5 s (580 irreducible k-points) on 4 vCPUs (AMD EPYC), summing to 16 s.", "Together these used 50 vCPU-minutes."]}}